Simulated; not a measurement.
{"material": "P4₁32 Mo₃Al₂C(100) on P2₁3 RuGe(100)", "family": "metals on semiconductors and insulators", "design": {"substrate": "RuGe", "film": "Mo3Al2C", "fit": 1}, "method": "One abrupt interface between two stoichiometric slabs in vacuum, at 0 K, with the film strained to the substrate. Indices are on the axes of each space group's standard setting. Each crystal was relaxed beforehand in r²SCAN+rVV10 in VASP. The learned potential PET-MAD ranked its faces and endings, and with D3 chose the arrangement, and but for magnetic metals and some other magnets set the film's thinning and inner displacements and each slab's far face, which DFT holds as they are. r²SCAN+rVV10 in our DFT code (PAW, 480 eV, dipole correction) relaxed up to 6 Å on each side of the interface, and the same atoms of each slab alone, for up to three pairs of endings. The values are those of the pair with the highest work of separation less the cost of its two cuts, which is the potential's less what the bare slabs gain in DFT. Band edges are those of the unstrained bulk crystals in HSE06, plus any spin–orbit shift from r²SCAN in VASP, lined up by the atoms' potentials in each slab's middle, and followed to the interface along any field there.", "check_against_measurements": {"summary": "The barriers were compared with published measurements on 249 pairs, whatever face was measured and with a pair's two barriers related by its measured gap, and were 0.45 eV off for electrons and 0.53 for holes (root mean square), with the largest misses on wide gaps. Their differences between two substrates under one metal beat predicting none, though for electrons only narrowly without the gaps of over 5 eV, but those between two metals on one substrate didn't: they were 0.44 eV off against 0.38, though 70% of those measured at 0.2 eV or more had the right sign. The works were compared with those of 62 pairs, mostly from liquid drops on ceramics or glass and then raised by 28% (the median by which the solid metals' calculated surface energies exceed their liquids' measured surface tensions), and were 0.76 J/m² too high on average, most of all on nitrides, SiC and diamond, and their differences were worse than predicting none (1.04 against 0.54 J/m²). The dipole is unchecked. Where two metals' barriers were calculated to differ by 0.65 eV or more, the measured difference was typically a third of that, so a ranking of metals is the calculation's, and may not hold in real contacts. The 25 electron barriers that were calculated at 0.6 eV or less, with 1.5 eV or more for holes, were 0.5 eV too low on average. About a fifth of the library was added after this comparison: most of its magnets, ordered alloys and semimetals, every crystal of over 24 atoms, and those with Pr, Nd or a noble gas. Eleven electron barriers with those metals, seven of them Cr's, were then 0.77 eV off, or 0.43 without Cr on BN, which was 2.2 eV too low. Three more were stopped unfinished.", "properties": {"electron barrier": {"bar": "missed, with an error in a change of substrate of 0.63 eV, against a bar of 0.40 and 1.31 for predicting no change", "least_change_taken_as_resolved": "0.65 eV"}, "hole barrier": {"bar": "missed, with an error in a change of substrate of 0.80 eV, against a bar of 0.40 and 1.71 for predicting no change", "least_change_taken_as_resolved": "0.8 eV"}}, "failed": {"a barrier's change between two metals on one substrate": "an error of 0.44 eV, against a bar of 0.40 and 0.38 for predicting no change", "work of separation": "an error in a change of 1.04 J/m², against a bar of 0.45 and 0.54 for predicting no change"}}, "known_limit": "Against measurements of liquid metals on crystals with a gap, this method's works of separation did worse than predicting no change. They are those of ideal, clean faces, and can be many times the measured ones, above all on diamond, SiC and nitrides.", "warnings": ["Nothing tests how far the two crystals would react in time, or whether this interface could be grown. Other faces, endings or oxygen contents can give very different values."], "caution": "Some of these results are doubtful; see the notes after them.", "substrate": {"formula": "RuGe", "space_group": "P2_13", "lattice_lengths_A": [4.843, 4.843, 4.843], "face": "(100)", "cells_in_the_ending": 1, "outer_planes_before_relaxing": "RuGe, RuGe at 1.1 Å, RuGe at 2.5 Å", "on_the_relaxed_bare_face": "each element's outermost atom lies at a depth of 0.0 Å for Ge and 0.1 Å for Ru", "hse06_gap_eV": 0.55, "r2scan_rvv10_gap_without_spin_orbit_coupling_eV": 0.19, "spin_orbit_coupling_included": true, "bare_ionisation_energy_eV": 4.89, "bare_electron_affinity_eV": 4.34}, "film": {"formula": "Mo3Al2C", "space_group": "P4_132", "lattice_lengths_A": [6.846, 6.846, 6.846], "face": "(100)", "cells_in_the_ending": 1, "outer_planes_before_relaxing": "MoAl, MoC at 0.5 Å, MoAl at 1.0 Å, MoAl at 1.8 Å", "on_the_relaxed_bare_face": "each element's outermost atom lies at a depth of 0.0 Å for Al, 0.1 Å for Mo and 0.5 Å for C", "note": "The lattice lengths are the unstrained crystal's, and the bare levels the strained film's.", "bare_work_function_eV": 4.33}, "fit": "1 cell of Mo₃Al₂C(100) on 2 of RuGe(100), with [001] along [011], in 46.9 Å² and 122 atoms; the film is strained by +0.0% and +0.0% in the plane and +0.1% along its normal", "values": {"electron_barrier_eV": 0.34, "hole_barrier_eV": 0.21, "work_of_separation_J_per_m2": 4.0, "shortest_distance_across_A": 1.97, "interface_dipole_eV": -0.35}, "standard_errors": {"work_of_separation_J_per_m2": 0.02, "electron_barrier_eV": 0.01, "hole_barrier_eV": 0.01, "shortest_distance_across_A": 0.01}, "definitions": {"electron_barrier_eV": "The substrate's conduction edge less the Fermi level.", "hole_barrier_eV": "The Fermi level less the substrate's valence edge.", "work_of_separation_J_per_m2": "The energy to part the interface into two relaxed slabs, with the film still strained.", "shortest_distance_across_A": "The shortest distance between an atom of the substrate and one of the film.", "interface_dipole_eV": "How far joining raises the film's levels against the substrate's, from where a common vacuum level puts them.", "standard_errors": "Rough allowances for tied endings, a field in a slab, charge in r²SCAN's bands or a semimetal's gap on the k-mesh. They aren't statistical, and leave out the method's own error."}, "search": ["the learned potential PET-MAD, with D3's dispersion, relaxed 120 placings of 3 pairs of endings, and has a work of separation of 4.28 J/m² for this one", "RuGe ends, before relaxing and in one cell of its face, in RuGe, RuGe at 1.1 Å, RuGe at 2.5 Å", "Mo₃Al₂C ends, before relaxing and in one cell of its face, in MoAl, MoC at 0.5 Å, MoAl at 1.0 Å, MoAl at 1.8 Å", "Mo₃Al₂C is chiral, and the search may have laid it in either hand"], "other_endings": ["in the same DFT with Mo₃Al₂C ending in MoAl, MoAl at 0.9 Å, MoC at 1.3 Å, MoAl at 1.8 Å, which ranks 0.06 J/m² behind: electron barrier 0.35 eV, hole barrier 0.20 eV, dipole −0.35 eV and work of separation 4.03 J/m², with a bare work function of 4.34 eV for Mo₃Al₂C and C–Ru nearest across (its joined cell's furthest atom, of Ru, moved 1.32 Å; less sure, for charge in r²SCAN's own bands, states deep in a bare slab's gap, a rearranged joined cell and the start of a reaction or of mixing)", "in the same DFT with Mo₃Al₂C ending in MoC, MoAl at 0.5 Å, MoAl at 1.3 Å, MoC at 1.7 Å, which ranks 0.31 J/m² behind: electron barrier 0.33 eV, hole barrier 0.22 eV, dipole −0.20 eV and work of separation 3.81 J/m², with a bare work function of 4.47 eV for Mo₃Al₂C and C–Ge nearest across (its joined cell's furthest atom, of Mo, moved 0.34 Å; less sure, for charge in r²SCAN's own bands and states deep in a bare slab's gap)", "another pair of endings ties with the first, in this ranking or in the potential's alone, so its values could have come first"], "bonding": "shortest distance across 1.97 Å (C–Ru, the film's atom first); contacts within 1.17 times their covalent radii and 0.7 Å of both atoms' shortest: C–Ru 2.1 per nm² at 1.97 Å, Al–Ru 6.4 per nm² at 2.42–2.88 Å, Mo–Ge 8.5 per nm² at 2.55–2.83 Å, Al–Ge 4.3 per nm² at 2.59–2.70 Å, Mo–Ru 6.4 per nm² at 2.67–3.06 Å", "structure": {"cell_A": [[4.843, 4.843, 0.0], [-4.843, 4.843, 0.0], [0.0, 0.0, 50.4]], "symbols": "Ru Ge Ge Ru Ru Ge Ge Ru Ru Ge Ge Ru Ru Ge Ge Ru Ru Ge Ge Ru Ru Ge Ge Ru Ru Ge Ge Ru Ru Ge Ge Ru Ru Ge Ge Ru Ru Ge Ge Ru Ru Ge Ge Ru Ru Ge Ge Ru Ru Ge Ge Ru Ru Ge Ge Ru Ru Ge Ge Ru Ru Ge Ge Ru Ru Ge Ge Ru Ru Ge Ge Ru Ru Ge Ge Ru Ru Ge Ge Ru Mo Al Mo C Al Mo Mo Al Mo C Al Mo Mo Al Mo C Al Mo Mo Al Mo C Al Mo Mo Al Mo C Al Mo Mo Al Mo C Al Mo Mo Al Mo C Al Mo", "substrate_atoms": 80, "positions_from_the_learned_potential_A": [[-3.27, 5.58, 7.77], [0.85, 3.15, 7.67], [-0.85, 5.59, 8.4], [-1.67, 7.95, 8.65], [0.63, 4.19, 9.98], [1.65, 1.68, 10.06], [3.21, 4.06, 10.92], [-0.61, 6.65, 11.08], [-3.04, 5.48, 12.31], [0.79, 3.21, 12.5], [-0.79, 5.63, 13.34], [3.04, 3.04, 13.51], [0.62, 4.22, 14.75], [1.63, 1.63, 14.92], [3.21, 4.05, 15.76], [-0.62, 6.64, 15.93], [-3.04, 5.46, 17.17], [0.79, 3.21, 17.34], [-0.79, 5.63, 18.18], [3.04, 3.04, 18.35], [0.62, 4.22, 19.59], [1.63, 1.63, 19.76], [3.21, 4.05, 20.6], [-0.62, 6.64, 20.77], [-3.04, 5.46, 22.01], [0.79, 3.21, 22.18], [-0.79, 5.63, 23.02], [3.04, 3.04, 23.19], [0.62, 4.22, 24.43], [1.63, 1.63, 24.61], [3.21, 4.06, 25.44], [-0.62, 6.64, 25.61], [-3.04, 5.46, 26.88], [0.77, 3.22, 27.02], [-0.77, 5.6, 27.86], [3.05, 3.09, 27.97], [0.69, 4.22, 29.3], [1.62, 1.71, 29.43], [3.1, 4.21, 30.27], [-0.77, 6.66, 30.28], [1.58, 5.58, 7.77], [0.85, 7.99, 7.67], [3.99, 5.59, 8.4], [-1.67, 3.1, 8.65], [0.63, 9.04, 9.98], [1.65, 6.52, 10.06], [-1.63, 4.06, 10.92], [-0.61, 1.8, 11.08], [1.81, 5.48, 12.31], [0.79, 8.06, 12.5], [-0.79, 0.79, 13.34], [-1.8, 3.04, 13.51], [0.62, 9.06, 14.75], [1.63, 6.47, 14.92], [-1.63, 4.05, 15.76], [-0.62, 1.8, 15.93], [1.8, 5.46, 17.17], [0.79, 8.06, 17.34], [-0.79, 0.79, 18.18], [-1.8, 3.04, 18.35], [0.62, 9.06, 19.59], [1.63, 6.47, 19.76], [-1.63, 4.05, 20.6], [-0.62, 1.8, 20.77], [1.8, 5.46, 22.01], [0.79, 8.06, 22.18], [-0.79, 0.79, 23.02], [-1.8, 3.04, 23.19], [0.62, 9.06, 24.43], [1.63, 6.47, 24.61], [-1.64, 4.06, 25.44], [-0.62, 1.8, 25.62], [1.8, 5.46, 26.85], [0.8, 8.03, 27.02], [-0.74, 0.75, 27.86], [-1.79, 3.01, 28.02], [0.68, 9.01, 29.31], [1.68, 6.45, 29.51], [-1.6, 3.97, 30.25], [-0.63, 1.69, 30.47], [-3.19, 3.86, 42.68], [0.84, 1.68, 42.73], [-0.41, 3.99, 42.0], [-0.24, 8.33, 42.39], [3.06, 6.36, 42.12], [2.69, 3.56, 41.78], [0.41, 6.7, 41.18], [-2.18, 5.78, 41.08], [0.14, 9.48, 40.54], [1.03, 4.69, 40.84], [-2.2, 3.32, 40.22], [0.61, 2.61, 40.06], [2.43, 5.35, 39.48], [-1.52, 7.53, 39.34], [-0.31, 5.02, 38.95], [-0.36, 1.04, 38.96], [0.88, 7.55, 38.54], [-3.12, 5.44, 38.38], [-1.17, 2.54, 37.76], [1.56, 3.38, 37.65], [4.08, 4.59, 37.24], [-1.51, 4.59, 37.25], [1.55, 5.79, 36.85], [-1.17, 6.63, 36.72], [-3.1, 3.74, 36.09], [0.87, 1.63, 35.94], [-0.3, 4.16, 35.52], [-0.34, 8.14, 35.56], [-1.53, 1.65, 35.15], [2.45, 3.79, 35.01], [0.58, 6.57, 34.37], [-2.2, 5.83, 34.27], [0.11, 9.42, 34.0], [1.02, 4.5, 33.69], [-2.19, 3.4, 33.43], [0.37, 2.5, 33.3], [2.65, 5.57, 32.71], [-1.72, 7.62, 32.46], [-0.39, 5.09, 32.36], [-0.21, 0.78, 32.17], [0.86, 7.67, 31.78], [-3.1, 5.38, 31.76]], "relaxed_positions_A": [[-3.27, 5.58, 7.77], [0.85, 3.15, 7.67], [-0.85, 5.59, 8.4], [-1.67, 7.95, 8.65], [0.63, 4.19, 9.98], [1.65, 1.68, 10.06], [3.21, 4.06, 10.92], [-0.61, 6.65, 11.08], [-3.04, 5.48, 12.31], [0.79, 3.21, 12.5], [-0.79, 5.63, 13.34], [3.04, 3.04, 13.51], [0.62, 4.22, 14.75], [1.63, 1.63, 14.92], [3.21, 4.05, 15.76], [-0.62, 6.64, 15.93], [-3.04, 5.46, 17.17], [0.79, 3.21, 17.34], [-0.79, 5.63, 18.18], [3.04, 3.04, 18.35], [0.62, 4.22, 19.59], [1.63, 1.63, 19.76], [3.21, 4.05, 20.6], [-0.62, 6.64, 20.77], [-3.04, 5.46, 22.01], [0.79, 3.21, 22.18], [-0.79, 5.63, 23.02], [3.04, 3.04, 23.19], [0.62, 4.22, 24.43], [1.63, 1.63, 24.61], [3.22, 4.06, 25.44], [-0.62, 6.64, 25.6], [-3.05, 5.46, 26.86], [0.78, 3.23, 27.0], [-0.79, 5.62, 27.87], [3.06, 3.1, 27.94], [0.7, 4.21, 29.24], [1.64, 1.73, 29.42], [3.09, 4.23, 30.3], [-0.74, 6.68, 30.26], [1.58, 5.58, 7.77], [0.85, 7.99, 7.67], [3.99, 5.59, 8.4], [-1.67, 3.1, 8.65], [0.63, 9.04, 9.98], [1.65, 6.52, 10.06], [-1.63, 4.06, 10.92], [-0.61, 1.8, 11.08], [1.81, 5.48, 12.31], [0.79, 8.06, 12.5], [-0.79, 0.79, 13.34], [-1.8, 3.04, 13.51], [0.62, 9.06, 14.75], [1.63, 6.47, 14.92], [-1.63, 4.05, 15.76], [-0.62, 1.8, 15.93], [1.8, 5.46, 17.17], [0.79, 8.06, 17.34], [-0.79, 0.79, 18.18], [-1.8, 3.04, 18.35], [0.62, 9.06, 19.59], [1.63, 6.47, 19.76], [-1.63, 4.05, 20.6], [-0.62, 1.8, 20.77], [1.8, 5.46, 22.01], [0.79, 8.06, 22.18], [-0.79, 0.79, 23.02], [-1.8, 3.04, 23.19], [0.62, 9.06, 24.43], [1.63, 6.47, 24.61], [-1.64, 4.05, 25.45], [-0.62, 1.8, 25.6], [1.8, 5.48, 26.83], [0.79, 8.03, 27.05], [-0.76, 0.76, 27.86], [-1.8, 3.02, 28.0], [0.67, 9.07, 29.3], [1.67, 6.45, 29.53], [-1.59, 4.01, 30.24], [-0.6, 1.74, 30.46], [-3.17, 3.85, 42.73], [0.87, 1.67, 42.77], [-0.38, 3.99, 42.05], [-0.22, 8.33, 42.44], [3.09, 6.35, 42.17], [2.72, 3.55, 41.82], [0.43, 6.69, 41.23], [-2.16, 5.77, 41.12], [0.17, 9.47, 40.59], [1.06, 4.68, 40.88], [-2.18, 3.31, 40.26], [0.63, 2.6, 40.11], [2.45, 5.34, 39.53], [-1.5, 7.52, 39.38], [-0.29, 5.01, 38.99], [-0.34, 1.03, 39.01], [0.9, 7.54, 38.59], [-3.1, 5.43, 38.42], [-1.14, 2.53, 37.81], [1.58, 3.37, 37.69], [4.1, 4.58, 37.29], [-1.49, 4.58, 37.29], [1.57, 5.78, 36.88], [-1.16, 6.63, 36.74], [-3.08, 3.74, 36.1], [0.89, 1.64, 35.96], [-0.3, 4.17, 35.54], [-0.32, 8.13, 35.56], [-1.51, 1.66, 35.18], [2.44, 3.82, 35.04], [0.64, 6.57, 34.38], [-2.19, 5.84, 34.28], [0.11, 9.43, 34.0], [1.03, 4.51, 33.71], [-2.17, 3.41, 33.44], [0.36, 2.52, 33.3], [2.66, 5.59, 32.74], [-1.73, 7.64, 32.45], [-0.4, 5.08, 32.37], [-0.22, 0.81, 32.16], [0.85, 7.66, 31.8], [-3.09, 5.4, 31.75]], "largest_force_eV_per_A": 0.043}, "notes_on_the_results": {"warnings": ["Alone, the slab of RuGe has states deep in its gap, as a face that isn't fully reconstructed does. Its bare levels, the dipole and the work may therefore be far from a real surface's, and so may the line-up where the crystals hardly bond."]}, "run_times": ["structure search with the learned potential PET-MAD and D3 (122 atoms): 495 s on 16 vCPUs (AMD EPYC).", "r²SCAN+rVV10 potentials and edges of a bulk crystal in our DFT code (8 atoms): 8 s on 16 vCPUs (AMD EPYC).", "HSE06 band edges of a bulk crystal in our DFT code (8 atoms): 30 s on 16 vCPUs (Intel Xeon).", "r²SCAN+rVV10 relaxation of a slab in our DFT code, 7 runs (42 to 122 atoms): 33 to 203 s each on 16 vCPUs (AMD EPYC, Intel Xeon).", "r²SCAN+rVV10 single point of a slab in our DFT code, 3 runs (122 atoms): 268 to 380 s each on 60 vCPUs (Intel Xeon).", "r²SCAN+rVV10 single point of a slab in our DFT code, 4 runs (42 to 80 atoms): 28 to 184 s each on 16 vCPUs (AMD EPYC)."]}